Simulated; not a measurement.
{"series": "Adsorption of ZnEt2 on fluorinated crystalline oxides, beyond DFT", "what_changes": "the oxide", "about": "These values are gathered from the members' own records, and the series may have further members that aren't given here. A pair of members is compared in the methods that have both. The methods disagree on it if two put it in opposite orders, each by more than any stated margin, and it's otherwise too close to tell if one is within that margin. Signs are counted likewise. A percentage is null where the mean size is within the margin. Agreement between methods doesn't show that they're right.", "quantities": [{"quantity": "adsorption energy, in eV", "methods_and_checks": ["Plane-wave PAW DFT, with one adsorbate in a periodic slab's cell. A learned potential proposed the poses, r²SCAN+rVV10 relaxed the best, and the other functionals took its lowest structure, which they relaxed again on metals and left as it was elsewhere, so another form may be lower in them. Each value is for the lowest structure found in which the adsorbate stays whole, counted from the clean slab and the free adsorbate, and is negative for binding. A member that reacted in every start, or in effect in its lowest structure, is missing. Reactions weren't searched for and no barrier was calculated, so a member with no remark on a lower product may be only metastable too. Members can also differ in their cell, as each one's coverage shows, and unlike surfaces in their slab's thickness and in how fully they're ended. The methods beyond DFT are single points on r²SCAN+rVV10's structures. The RPA takes the whole slab and PBEsol's orbitals, and rSE adds renormalised single excitations. A CCSD(T)-corrected value is RPA+rSE's on the slab, or failing that r²SCAN+rVV10's, plus CCSD(T)'s difference from it on a capped cluster."], "members": [{"member": "fluorinated α-Al₂O₃(0001), with 15.3 bridging F per nm²", "note": "0.7 per nm²; no bond to the surface; in r²SCAN+rVV10 its class is unchecked against measurements; in RPA+rSE its class is unchecked against measurements", "RPA+rSE": -0.33, "RPA": -0.24, "r²SCAN+rVV10": -0.41, "rev-vdW-DF2": -0.34, "RPBE-D3": -0.44, "HSE06-D3": -0.51, "ωB97M-V": -0.43}, {"member": "fluorinated monoclinic HfO₂(-111), with 18.3 F per nm²", "note": "0.8 per nm²; H bonded to the surface's Hf at 2.31 Å, with 1 Hf–F bond of the slab opened; counted from a metastable form of the clean slab; in r²SCAN+rVV10 its class is unchecked against measurements; in RPA+rSE its class is unchecked against measurements", "RPA+rSE": -0.64, "RPA": -0.45, "r²SCAN+rVV10": -0.66, "rev-vdW-DF2": -0.43, "RPBE-D3": -0.47, "HSE06-D3": -0.73, "ωB97M-V": -0.63}], "agreement": {"margin": 0.05, "all methods": {"on_each_member's_sign": {"agree": 2, "disagree": 0}, "on_each_pair's_order": {"agree": 0, "disagree": 0, "too_close_to_tell": 1}}, "RPA against RPA+rSE": {"on_each_member's_sign": {"agree": 2, "disagree": 0}, "on_each_pair's_order": {"agree": 1, "disagree": 0}, "mean_difference": 0.14, "mean_absolute_difference_as_percent_of_the_mean_size": 28.9, "mean_absolute_difference_in_changes_between_members_as_percent_of_their_mean_size": 32.3}, "r²SCAN+rVV10 against RPA+rSE": {"on_each_member's_sign": {"agree": 2, "disagree": 0}, "on_each_pair's_order": {"agree": 1, "disagree": 0}, "mean_difference": -0.05, "mean_absolute_difference_as_percent_of_the_mean_size": 10.3, "mean_absolute_difference_in_changes_between_members_as_percent_of_their_mean_size": 19.4}, "rev-vdW-DF2 against RPA+rSE": {"on_each_member's_sign": {"agree": 2, "disagree": 0}, "on_each_pair's_order": {"agree": 1, "disagree": 0}, "mean_difference": 0.1, "mean_absolute_difference_as_percent_of_the_mean_size": 22.7, "mean_absolute_difference_in_changes_between_members_as_percent_of_their_mean_size": 71.0}, "RPBE-D3 against RPA+rSE": {"on_each_member's_sign": {"agree": 2, "disagree": 0}, "on_each_pair's_order": {"agree": 0, "disagree": 0, "too_close_to_tell": 1}, "mean_difference": 0.03, "mean_absolute_difference_as_percent_of_the_mean_size": 28.9, "mean_absolute_difference_in_changes_between_members_as_percent_of_their_mean_size": 90.3}, "HSE06-D3 against RPA+rSE": {"on_each_member's_sign": {"agree": 2, "disagree": 0}, "on_each_pair's_order": {"agree": 1, "disagree": 0}, "mean_difference": -0.135, "mean_absolute_difference_as_percent_of_the_mean_size": 27.8, "mean_absolute_difference_in_changes_between_members_as_percent_of_their_mean_size": 29.0}, "ωB97M-V against RPA+rSE": {"on_each_member's_sign": {"agree": 2, "disagree": 0}, "on_each_pair's_order": {"agree": 1, "disagree": 0}, "mean_difference": -0.045, "mean_absolute_difference_as_percent_of_the_mean_size": 11.3, "mean_absolute_difference_in_changes_between_members_as_percent_of_their_mean_size": 35.5}}}]}